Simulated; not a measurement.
{"formula": "Ti2At3Cl3", "space_group": "P-62m", "property": "magnetic ground state among collinear orders", "method": {"name": "r²SCAN+rVV10", "program": "dft", "known_error": "On insulators without a U in our tests, it told rightly whether a magnet has a net moment or is an antiferromagnet in 124 of 135, missed measured ordered moments by 0.4 μB on average, and gave an order to 9 of 22 that really have none."}, "notes": ["The moments are spins alone, and a site's is that within a sphere whose radius is about 0.4 of its atom's shortest bond.", "The values with spin–orbit coupling rest on a further run, with no atom moved and the spins started along c. All the others leave it out.", "Nearly all the compounds of At from which the hull is built are copies of like elements' compounds, so a missing competing phase is likelier than usual.", "Spin–orbit coupling, left out unless a result names it, is strong in At. In our r²SCAN tests it raised four astatides' formation energies by 0.2 eV per At atom, lowered KAtF₄'s by as much, and narrowed the astatides' gaps by up to 0.9 eV.", "Without a U, the gap in r²SCAN+rVV10 of a compound with moments on an open d shell can be several times too narrow."], "caution": "Some of these results are doubtful; see the notes after them.", "structure": {"cell": {"a": 7.138, "c": 6.128}, "sites": [["Ti", "2e", 0, 0, 0.2669], ["At", "3f", 0.3326, 0, 0], ["Cl", "3g", 0.7265, 0, 0.5]], "relaxed_in": "r²SCAN+rVV10", "starting_structure": "a guess, made by putting other elements into another crystal's structure, with its cell estimated from like compounds, by learned potentials and a fit to DFT's volumes"}, "values": {"magnetic_order": "antiferromagnetic", "kind_of_order_is_decided_in_this_method": true, "net_moment_μB_per_formula_unit": 0.0, "site_moments_μB": {"Ti": [0.61, -0.61]}, "with_spin_orbit": {"sizes_of_spin_moments_μB": {"Ti": 0.61}}, "without_it_on_the_same_k_points": {"sizes_of_spin_moments_μB": {"Ti": 0.61}}, "list_of_orders": [{"order": "the ground state's order (spins opposed in all of the Ti–Ti pairs at 2.86 Å, all at 3.27 Å and 2/3 at 7.14 Å)", "energy_meV_per_magnetic_atom": -86}, {"order": "spins opposed in all of the Ti–Ti pairs at 2.86 Å, all at 3.27 Å and none at 7.14 Å", "energy_meV_per_magnetic_atom": -85}, {"order": "spins opposed in all of the Ti–Ti pairs at 2.86 Å, none at 3.27 Å and none at 7.14 Å", "energy_meV_per_magnetic_atom": -28}, {"order": "no moments", "energy_meV_per_magnetic_atom": 0}]}, "ground_state": {"method": "r²SCAN+rVV10", "program": "dft", "energy_above_hull_meV_per_atom": 27}, "notes_on_the_results": {"notes": ["By their coarse meshes of k-points, the list's energies can be several meV off.", "Spins are opposed in all of the Ti–Ti pairs at 2.86 Å and in all at 3.27 Å. The spins form alternating (102) layers, 2.7 Å apart.", "This is the lowest state found from 18 collinear starts. The list's distances and energies, per Ti, are from rougher runs with fewer k-points, on one structure close to the final one. With the two compared states relaxed and with the full k-points, this state lies 30 meV per Ti below the state without moments. The list leaves out further states, from +50 up."]}}